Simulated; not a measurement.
{"formula": "La2Pt9Ga", "space_group": "Cmmm", "property": "orbital make-up of the electronic states", "method": {"name": "r²SCAN, with Löwdin's projections of the states", "program": "our DFT code", "known_error": "In our tests on 61 crystals, our DFT code and VASP agreed within 0.05 eV on a centre and 1 point on a share nine times in ten, but another choice of orbitals often changes a share by 10 to 60% of itself, and typically moves a centre by 0.1 eV, or by 0.3 for an early metal's d and 0.7 for a metal's p."}, "notes": ["Our DFT code projects the states on free atoms' orbitals, made orthogonal by Löwdin's method, and our own script averages over energy, so counts and shares are approximate.", "A shell's centre is the mean energy of the middle 80% of its filled states, over all its element's atoms, and its marks are the means around their 10% and 90% points. Its count includes its share of the bonds, so a formally empty shell has one too.", "Energies are from the Fermi level, and states are counted down to −12 eV, or −17 for La 5d, Ga 4s and Ga 4p. A shell may have gaps between its marks, so its centre is a mean and needn't be a level. Weight in a distant band can pull a mark far out, and the centre too.", "Densities of states are of both spins, and are converged to about 5%, except beside narrow peaks and in dips. Those at the Fermi level are averaged over about 0.1 eV, so beside a steep edge they take in its tail.", "The rest of the states lies in shells that aren't named, such as most elements' outer s, or in no orbital, as between the atoms. Most metals' empty p shells aren't projected on, so their neighbours' counts and shares take in part of that weight.", "The d shell of La is wide enough to take in part of the neighbours' states, so its weight in the filled states and at the Fermi level can be too high.", "The f shell of La is empty in the free atom, so its count is mixed in from other states, and its weight in the filled states and at the Fermi level depends much on the projection.", "These states are calculated without spin–orbit coupling, which would split Pt 5d."], "values": {"filled_shells": {"La 5d": {"electrons_per_atom": 2.0, "centre_eV": -3.34, "lower_mark_eV": -6.3, "upper_mark_eV": -0.8}, "La 4f": {"electrons_per_atom": 0.2, "centre_eV": -2.25, "lower_mark_eV": -4.9, "upper_mark_eV": -0.5}, "Pt 5d": {"electrons_per_atom": 8.9, "centre_eV": -3.28, "lower_mark_eV": -5.6, "upper_mark_eV": -1.1}, "Ga 4s": {"electrons_per_atom": 1.2, "centre_eV": -7.44, "lower_mark_eV": -9.3, "upper_mark_eV": -2.1}, "Ga 4p": {"electrons_per_atom": 2.2, "centre_eV": -4.16, "lower_mark_eV": -7.2, "upper_mark_eV": -0.9}}, "states_at_the_fermi_level_per_eV_per_atom": 0.49, "mean_states_per_eV_per_atom_in_ranges_from_the_fermi_level": {"−1.5 to 0 eV": 0.88, "−0.3 to 0 eV": 0.48, "0 to 0.3 eV": 0.52, "0 to 1.5 eV": 0.43}, "shares_at_the_fermi_level_percent": {"Pt 5d": 66, "La 5d": 10, "Ga 4p": 5, "La 4f": 2, "Ga 4s": 1, "the rest": 16}, "states_at_the_fermi_level_per_eV_per_atom_of_its_element": {"La 5d": 0.3, "La 4f": 0.051, "Pt 5d": 0.43, "Ga 4s": 0.054, "Ga 4p": 0.3}}, "structure": {"cell": {"a": 5.508, "b": 9.167, "c": 8.827}, "sites": [["La", "4k", 0, 0, 0.2368], ["Pt", "2b", 0.5, 0, 0], ["Pt", "4e", 0.25, 0.25, 0], ["Pt", "4f", 0.25, 0.25, 0.5], ["Pt", "8n", 0, 0.3361, 0.2542], ["Ga", "2c", 0.5, 0, 0.5]], "relaxed_in": "r²SCAN", "starting_structure": "a guess, made by putting other elements into another crystal's structure, and relaxing or resizing it with learned potentials"}, "ground_state": {"method": "r²SCAN", "program": "our DFT code", "energy_above_hull_meV_per_atom": 0, "magnetic_order": "none"}, "notes_on_the_results": {"notes": ["Within 1.5 eV of the Fermi level the density of states, per eV and atom and averaged over about 0.1 eV, is highest (1.70) at the lower end of that range. Within 1.5 eV of the Fermi level it is lowest (0.22) at +0.60 eV."]}, "run_times": {"this_property": ["Our DFT code, r²SCAN single point with density of states (12 atoms, 256 k-points, 1,568-point k-mesh for the density of states): 40 s on 16 vCPUs (AMD EPYC)."]}}